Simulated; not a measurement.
{"formula": "YVN2", "space_group": "P6_3/mmc", "property": "orbital make-up of the electronic states", "method": {"name": "r²SCAN, with Löwdin's projections of the states", "program": "our DFT code", "known_error": "In our tests on 61 crystals, our DFT code and VASP agreed within 0.05 eV on a centre and 1 point on a share nine times in ten, but another choice of orbitals often changes a share by 10 to 60% of itself, and typically moves a centre by 0.1 eV, or by 0.3 for an early metal's d and 0.7 for a metal's p."}, "notes": ["Our DFT code projects the states on free atoms' orbitals, made orthogonal by Löwdin's method, and our own script averages over energy, so counts and shares are approximate.", "A shell's centre is the mean energy of the middle 80% of its filled states, over all its element's atoms, and its marks are the means around their 10% and 90% points. Its count includes its share of the bonds, so a formally empty shell has one too.", "What a shell has below the lowest energy that is counted, as in the 2s bands of N, O and F, is left out, so its count can be short.", "Energies are from the valence-band top, and states are counted down to −12 eV. A shell may have gaps between its marks, so its centre is a mean and needn't be a level. Weight in a distant band can pull a mark far out, and the centre too.", "The shares of the highest filled and the lowest empty state are means over any states that are degenerate with them. Those within 0.3 eV can differ, since a flatter band nearby can outweigh that state.", "The rest of the states lies in shells that aren't named, such as most elements' outer s, or in no orbital, as between the atoms. Most metals' empty p shells aren't projected on, so their neighbours' counts and shares take in part of that weight.", "The d shell of Y is wide enough to take in part of the neighbours' states, so its weight in the filled states can be too high.", "The remaining notes are on the crystal's structure and ground state.", "A non-collinear magnetic order, of which none was calculated, may be lower.", "r²SCAN can choose the wrong magnetic order, or give one to a crystal that really has none."], "caution": "The crystal's structure or ground state is in some doubt; see the notes after the results.", "structure": {"cell": {"a": 3.114, "c": 10.699}, "sites": [["Y", "2a", 0, 0, 0], ["V", "2c", "1/3", "2/3", 0.25], ["N", "4f", "1/3", "2/3", 0.6378]], "relaxed_in": "r²SCAN", "starting_structure": "a guess, made by putting other elements into a structure that a learned potential had relaxed, and scaling its cell"}, "values": {"filled_shells": {"Y 4d": {"electrons_per_atom": 1.6, "centre_eV": -4.11, "lower_mark_eV": -6.1, "upper_mark_eV": -1.7}, "V 3d": {"electrons_per_atom": 3.4, "centre_eV": -2.68, "lower_mark_eV": -5.4, "upper_mark_eV": -0.6}, "N 2p": {"electrons_per_atom": 4.1, "centre_eV": -4.32, "lower_mark_eV": -6.0, "upper_mark_eV": -2.5}}, "shares_within_0.3_eV_of_the_valence_band_top_percent": {"V 3d": 80, "N 2p": 12, "Y 4d": 6, "the rest": 2}, "shares_within_0.3_eV_of_the_conduction_band_bottom_percent": {"V 3d": 80, "N 2p": 11, "Y 4d": 7, "the rest": 2}, "shares_of_the_highest_filled_state_percent": {"V 3d": 80, "N 2p": 15, "Y 4d": 1, "the rest": 5}, "shares_of_the_lowest_empty_state_percent": {"V 3d": 83, "N 2p": 9, "Y 4d": 5, "the rest": 2}}, "ground_state": {"method": "r²SCAN", "program": "our DFT code", "energy_above_hull_meV_per_atom": 282, "magnetic_order": "antiferromagnetic"}, "notes_on_the_results": {"notes": ["The remaining notes are on the crystal's structure and ground state.", "Calculated moments can open a gap as narrow as this crystal's in one that is really a metal, as r²SCAN's do in TaSe₂, though a real gap may also be wider."]}, "run_times": {"this_property": ["Our DFT code, r²SCAN single point with density of states (32 atoms, 90 k-points, 594-point k-mesh for the density of states, spin-polarised): 74 s on 16 vCPUs (AMD EPYC)."]}}